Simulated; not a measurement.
{"formula": "LaRhGa2Al4", "space_group": "P4/mmm", "property": "plasma frequency and Fermi velocity", "method": {"name": "r²SCAN", "program": "The DFT code and BoltzTraP2 26.3.1", "known_error": "In our tests on 28 metals, its plasma frequencies missed the measured ones by 13% in the median and were mostly too high, most of all in the magnets Fe and FeSn, at 1.7 and 2.6 times the measured."}, "notes": ["BoltzTraP2 interpolated the bands from 324 irreducible k-points. The sums over the Fermi surface are at 300 K, without spin–orbit coupling. The plasma frequency is Drude's, unscreened. All electrons are taken to have one mean free path λ, which isn't calculated. Correlations that make electrons heavier are left out."], "structure": {"cell": {"a": 4.25, "c": 8.261}, "sites": [["La", "1a", 0, 0, 0], ["Rh", "1b", 0, 0, 0.5], ["Ga", "2h", 0.5, 0.5, 0.1477], ["Al", "4i", 0, 0.5, 0.3352]], "relaxed_in": "r²SCAN", "starting_structure": "a guess, made by putting other elements into another crystal's structure, and relaxing or resizing it with learned potentials"}, "values": {"plasma_frequency_eV": 4.7, "rms_fermi_velocity_1e5_m_per_s": 7.59, "resistivity_times_mean_free_path_1e-16_ohm_m2": 17.4, "lowest_plasma_frequency_eV": 4.07, "highest_plasma_frequency_eV": 4.99, "resistivity_times_mean_free_path_along_best_axis_1e-16_ohm_m2": 15.3, "resistivity_times_mean_free_path_along_worst_axis_1e-16_ohm_m2": 23.5}, "ground_state": {"method": "r²SCAN", "program": "dft", "energy_above_hull_meV_per_atom": 0, "magnetic_order": "none"}, "notes_on_the_results": {"notes": ["The plasma frequency is 4.99 eV in the ab plane and 4.07 along c, with a root mean square of 4.70. On their own k-mesh, these sums have 0.27 states per eV and atom at the Fermi level.", "The resistivity times λ is 15.3 × 10⁻¹⁶ Ω m² in the ab plane and 23.5 along c, with a harmonic mean of 17.4."]}, "run_times": {"this_property": ["r²SCAN single point with band energies, 2 runs (8 atoms, 294 k-points): 14 s (bands at 60 k-points) and 18 s (bands at 140 k-points) on 4 vCPUs (AMD EPYC).", "r²SCAN single point with band energies, 3 runs (8 atoms, 294 k-points): from 9 s (bands at 320 k-points) to 11 s (bands at 324 k-points) on 16 vCPUs (AMD EPYC), summing to 30 s.", "BoltzTraP2, band interpolation and Boltzmann transport, 3 runs (8 atoms, 4 bands): from 8 s (60 irreducible k-points) to 10 s (324 irreducible k-points) on 4 vCPUs (AMD EPYC), summing to 27 s.", "Together these used 12 vCPU-minutes."]}}